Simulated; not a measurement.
{"material": "Fm-3m CaF₂(110) on P2₁/m HfSe₃(001)", "family": "junctions of semiconductors and insulators", "design": {"substrate": "HfSe3", "film": "CaF2", "fit": 1}, "method": "One abrupt interface between two stoichiometric slabs in vacuum, at 0 K, with the film strained to the substrate. Indices are on the axes of each space group's standard setting. Each crystal was relaxed beforehand in r²SCAN+rVV10 in VASP. The learned potential PET-MAD ranked its faces and endings, and with D3 chose the arrangement, and but for magnetic metals and some other magnets set the film's thinning and inner displacements and each slab's far face, which DFT holds as they are. r²SCAN+rVV10 in our DFT code (PAW, 480 eV, dipole correction) relaxed up to 6 Å on each side of the interface, and the same atoms of each slab alone, for up to three pairs of endings. The values are those of the pair with the highest work of separation less the cost of its two cuts, which is the potential's less what the bare slabs gain in DFT. Band edges are those of the unstrained bulk crystals in HSE06, plus any spin–orbit shift from r²SCAN in VASP, lined up by the atoms' potentials in each slab's middle, and followed to the interface along any field there.", "check_against_measurements": {"summary": "The valence offsets were compared with published measurements on 103 pairs, whatever face was measured, and the conduction offsets on 40, many of them derived from measured gaps. They were 0.91 and 0.93 eV off (root mean square). Half of the valence offsets were within 0.38 eV, but 19 missed by over 1 eV, and the worst by 3.9 eV. Sorted afterwards, those with a face that is said to be made neutral by a partly filled plane, or with a warning of a field, did no better than predicting no change, and those with a gap of over 6 eV were about 1.2 eV off. The work and the dipole are unchecked. About a fifth of the library was added after this comparison: most of its magnets, ordered alloys and semimetals, every crystal of over 24 atoms, and those with Pr, Nd or a noble gas.", "properties": {"valence offset": {"bar": "missed, with a mean error in a change of 0.92 eV, against a bar of 0.35 and 1.76 for predicting no change", "least_change_taken_as_resolved": "0.95 eV"}, "conduction offset": {"bar": "missed, with a mean error in a change of 0.70 eV, against a bar of 0.35 and 1.42 for predicting no change", "least_change_taken_as_resolved": "0.95 eV"}}}, "known_limit": "Our DFT code often warns that a k-mesh, which is shifted off Γ, lacks the crystal's symmetry. For 107 bulk crystals with that warning, the HSE06 gaps were within 0.1 eV of VASP's. Its effect on the slabs is untested.", "warnings": ["Nothing tests how far the two crystals would react in time, or whether this interface could be grown. Other faces, endings or oxygen contents can give very different values."], "substrate": {"formula": "HfSe3", "space_group": "P2_1/m", "lattice_lengths_A": [5.377, 3.723, 9.495], "face": "(001)", "cells_in_the_ending": 1, "outer_planes_before_relaxing": "Se₂, Hf at 1.6 Å, Se at 2.6 Å", "on_the_relaxed_bare_face": "each element's outermost atom lies at a depth of 0.0 Å for Se and 1.6 Å for Hf", "hse06_gap_eV": 0.83, "r2scan_rvv10_gap_without_spin_orbit_coupling_eV": 0.45, "spin_orbit_coupling_included": true, "bare_ionisation_energy_eV": 5.65, "bare_electron_affinity_eV": 4.82}, "film": {"formula": "CaF2", "space_group": "Fm-3m", "lattice_lengths_A": [5.427, 5.427, 5.427], "face": "(110)", "cells_in_the_ending": 1, "outer_planes_before_relaxing": "CaF₂, CaF₂ at 1.9 Å", "on_the_relaxed_bare_face": "each element's outermost atom lies at a depth of 0.0 Å for F and 0.2 Å for Ca", "note": "The lattice lengths are the unstrained crystal's, and the bare levels the strained film's.", "hse06_gap_eV": 9.49, "r2scan_rvv10_gap_without_spin_orbit_coupling_eV": 7.94, "spin_orbit_coupling_included": false, "bare_ionisation_energy_eV": 8.83, "bare_electron_affinity_eV": -0.66}, "fit": "1 cell of CaF₂(110) on 1 of HfSe₃(001), with [1-10] along [010], in 20.0 Å² and 54 atoms; the film is strained by −0.9% and −3.0% in the plane and +2.0% along its normal", "values": {"valence_offset_eV": -3.13, "conduction_offset_eV": 5.54, "work_of_separation_J_per_m2": 0.33, "shortest_distance_across_A": 3.16, "interface_dipole_eV": 0.06, "alignment": "straddling (type I), with the lower conduction edge in HfSe₃ and the higher valence edge in HfSe₃"}, "standard_errors": {}, "definitions": {"valence_offset_eV": "The film's valence edge less the substrate's.", "conduction_offset_eV": "The film's conduction edge less the substrate's.", "work_of_separation_J_per_m2": "The energy to part the interface into two relaxed slabs, with the film still strained.", "shortest_distance_across_A": "The shortest distance between an atom of the substrate and one of the film.", "interface_dipole_eV": "How far joining raises the film's levels against the substrate's, from where a common vacuum level puts them."}, "search": ["the learned potential PET-MAD, with D3's dispersion, relaxed 32 placings, and has a work of separation of 0.38 J/m² for this one", "HfSe₃ ends, before relaxing and in one cell of its face, in Se₂, Hf at 1.6 Å, Se at 2.6 Å", "CaF₂ ends, before relaxing and in one cell of its face, in CaF₂, CaF₂ at 1.9 Å"], "other_endings": [], "bonding": "shortest distance across 3.16 Å (Ca–Se, the film's atom first); contacts within 1.17 times their covalent radii and 0.7 Å of both atoms' shortest: Ca–Se 5.0 per nm² at 3.16 Å", "structure": {"cell_A": [[3.723, 0.0, 0.0], [0.0, 5.377, 0.0], [0.0, 0.0, 60.48]], "symbols": "Se Se Hf Se Se Hf Se Se Se Se Hf Se Se Hf Se Se Se Se Hf Se Se Hf Se Se Ca F F Ca F F Ca F F Ca F F Ca F F Ca F F Ca F F Ca F F Ca F F Ca F F", "substrate_atoms": 24, "positions_from_the_learned_potential_A": [[0.93, 5.16, 7.44], [0.92, 2.14, 7.46], [2.79, 0.96, 9.06], [2.79, 3.65, 10.05], [0.93, 0.96, 11.03], [0.93, 3.65, 12.02], [2.79, 2.45, 13.62], [2.79, 4.82, 13.65], [0.93, 1.01, 16.86], [0.93, 3.38, 16.89], [2.79, 2.18, 18.49], [2.79, 4.88, 19.47], [0.93, 2.18, 20.46], [0.93, 4.88, 21.44], [2.79, 3.68, 23.03], [2.79, 0.67, 23.07], [0.93, 2.24, 26.28], [0.93, 4.61, 26.31], [2.79, 3.42, 27.91], [2.8, 0.72, 28.89], [0.93, 3.41, 29.87], [0.93, 0.71, 30.86], [2.8, 4.93, 32.46], [2.79, 1.91, 32.45], [0.95, 5.05, 52.84], [2.81, 3.75, 53.04], [2.82, 0.97, 53.03], [2.81, 2.36, 51.13], [0.95, 1.0, 51.03], [0.95, 3.72, 51.03], [0.95, 5.05, 49.07], [2.81, 3.68, 49.1], [2.81, 1.04, 49.1], [2.81, 2.36, 47.14], [0.95, 1.0, 47.14], [0.95, 3.73, 47.14], [0.95, 5.05, 45.18], [2.81, 3.69, 45.18], [2.81, 1.04, 45.18], [2.81, 2.36, 43.22], [0.95, 1.0, 43.22], [0.95, 3.73, 43.22], [0.95, 5.05, 41.26], [2.81, 3.69, 41.26], [2.81, 1.04, 41.26], [2.81, 2.36, 39.33], [0.95, 1.0, 39.3], [0.95, 3.73, 39.3], [0.95, 5.05, 37.26], [2.81, 3.69, 37.37], [2.81, 1.03, 37.37], [2.81, 2.36, 35.55], [0.95, 1.04, 35.35], [0.95, 3.67, 35.35]], "relaxed_positions_A": [[0.93, 5.16, 7.44], [0.92, 2.14, 7.46], [2.79, 0.96, 9.06], [2.79, 3.65, 10.05], [0.93, 0.96, 11.03], [0.93, 3.65, 12.02], [2.79, 2.45, 13.62], [2.79, 4.82, 13.65], [0.93, 1.01, 16.86], [0.93, 3.38, 16.89], [2.79, 2.18, 18.49], [2.79, 4.88, 19.47], [0.93, 2.18, 20.46], [0.93, 4.88, 21.44], [2.79, 3.68, 23.03], [2.79, 0.67, 23.07], [0.93, 2.24, 26.28], [0.93, 4.61, 26.31], [2.79, 3.42, 27.91], [2.79, 0.72, 28.89], [0.93, 3.41, 29.87], [0.93, 0.71, 30.86], [2.8, 4.95, 32.5], [2.79, 1.93, 32.43], [0.95, 5.05, 52.83], [2.82, 3.75, 53.02], [2.82, 0.98, 53.01], [2.81, 2.36, 51.11], [0.95, 1.0, 51.01], [0.95, 3.72, 51.01], [0.95, 5.05, 49.06], [2.81, 3.68, 49.09], [2.81, 1.04, 49.09], [2.81, 2.36, 47.12], [0.95, 1.0, 47.12], [0.95, 3.73, 47.12], [0.95, 5.05, 45.16], [2.81, 3.69, 45.16], [2.81, 1.04, 45.16], [2.81, 2.36, 43.2], [0.95, 1.0, 43.2], [0.95, 3.73, 43.2], [0.95, 5.05, 41.25], [2.81, 3.69, 41.25], [2.81, 1.04, 41.25], [2.81, 2.36, 39.32], [0.95, 1.0, 39.29], [0.95, 3.73, 39.29], [0.95, 5.05, 37.27], [2.81, 3.7, 37.37], [2.81, 1.03, 37.37], [2.81, 2.37, 35.56], [0.95, 1.05, 35.37], [0.95, 3.67, 35.37]], "largest_force_eV_per_A": 0.02}, "run_times": ["structure search with the learned potential PET-MAD and D3 (54 atoms): 89 s on 16 vCPUs (AMD EPYC).", "r²SCAN+rVV10 potentials and edges of a bulk crystal in our DFT code, 2 runs (3 to 8 atoms): 6 to 9 s each on 16 vCPUs (AMD EPYC, Intel Xeon).", "HSE06 band edges of a bulk crystal in our DFT code, 2 runs (3 to 8 atoms): 5 to 15 s each on 16 vCPUs (AMD EPYC, Intel Xeon).", "r²SCAN+rVV10 relaxation of a slab in our DFT code, 3 runs (24 to 54 atoms): 18 to 59 s each on 16 vCPUs (AMD EPYC).", "r²SCAN+rVV10 single point of a slab in our DFT code, 3 runs (24 to 54 atoms): 10 to 46 s each on 16 vCPUs (AMD EPYC)."]}